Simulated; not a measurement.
{"material": "Pbcn Mo₂C(010) on P2₁/c La₂Si₂O₇(001)", "family": "metals on semiconductors and insulators", "design": {"substrate": "La2Si2O7", "film": "Mo2C", "fit": 1}, "method": "One abrupt interface between two stoichiometric slabs in vacuum, at 0 K, with the film strained to the substrate. Indices are on the axes of each space group's standard setting. Each crystal was relaxed beforehand in r²SCAN+rVV10 in VASP. The learned potential PET-MAD ranked its faces and endings, and with D3 chose the arrangement, and but for magnetic metals and some other magnets set the film's thinning and inner displacements and each slab's far face, which DFT holds as they are. r²SCAN+rVV10 in our DFT code (PAW, 480 eV, dipole correction) relaxed up to 6 Å on each side of the interface, and the same atoms of each slab alone, for up to three pairs of endings. The values are those of the pair whose joined cell has the lowest energy in that DFT, once their unlike far faces are allowed for. The joined cells have the same atoms, and what one far face costs more than another is taken from single points of the same method, on slabs as wide as one repeat of the ending, which have those far faces, as the potential relaxed them, under the same top. Band edges are those of the unstrained bulk crystals in HSE06, plus any spin–orbit shift, lined up by the atoms' potentials in each slab's middle, and followed to the interface along any field there. The spin–orbit shifts of La₂Si₂O₇ are from r²SCAN in VASP.", "check_against_measurements": {"summary": "The barriers were compared with published measurements on 249 pairs, whatever face was measured and with a pair's two barriers related by its measured gap, and were 0.45 eV off for electrons and 0.53 for holes (root mean square), with the largest misses on wide gaps. Their differences between two substrates under one metal beat predicting none, though for electrons only narrowly without the gaps of over 5 eV, but those between two metals on one substrate didn't: they were 0.44 eV off against 0.38, though 70% of those measured at 0.2 eV or more had the right sign. The works were compared with those of 62 pairs, mostly from liquid drops on ceramics or glass and then raised by 28% (the median by which the solid metals' calculated surface energies exceed their liquids' measured surface tensions), and were 0.76 J/m² too high on average, most of all on nitrides, SiC and diamond, and their differences were worse than predicting none (1.04 against 0.54 J/m²). The dipole is unchecked. Where two metals' barriers were calculated to differ by 0.65 eV or more, the measured difference was typically a third of that, so a ranking of metals is the calculation's, and may not hold in real contacts. The 25 electron barriers that were calculated at 0.6 eV or less, with 1.5 eV or more for holes, were 0.5 eV too low on average. About a fifth of the library was added after this comparison: most of its magnets, ordered alloys and semimetals, every crystal of over 24 atoms, and those with Pr, Nd or a noble gas. Eleven electron barriers with those metals, seven of them Cr's, were then 0.77 eV off, or 0.43 without Cr on BN, which was 2.2 eV too low. Three more were stopped unfinished.", "properties": {"electron barrier": {"bar": "missed, with an error in a change of substrate of 0.63 eV, against a bar of 0.40 and 1.31 for predicting no change", "least_change_taken_as_resolved": "0.65 eV"}, "hole barrier": {"bar": "missed, with an error in a change of substrate of 0.80 eV, against a bar of 0.40 and 1.71 for predicting no change", "least_change_taken_as_resolved": "0.8 eV"}}, "failed": {"a barrier's change between two metals on one substrate": "an error of 0.44 eV, against a bar of 0.40 and 0.38 for predicting no change", "work of separation": "an error in a change of 1.04 J/m², against a bar of 0.45 and 0.54 for predicting no change"}}, "known_limit": "Against measurements of liquid metals on crystals with a gap, this method's works of separation did worse than predicting no change. They are those of ideal, clean faces, and can be many times the measured ones, above all on diamond, SiC and nitrides.", "warnings": ["Only those faces of La₂Si₂O₇ that have small cells were tried, so it may have one of lower energy.", "Nothing tests how far the two crystals would react in time, or whether this interface could be grown. Other faces, endings or oxygen contents can give very different values."], "caution": "Some of these results are doubtful; see the notes after them.", "substrate": {"formula": "La2Si2O7", "space_group": "P2_1/c", "lattice_lengths_A": [5.424, 8.746, 14.177], "face": "(001)", "cells_in_the_ending": 1, "outer_planes_before_relaxing": "LaO₂, SiO at 0.9 Å, LaO₂ at 2.1 Å, O₂ at 2.4 Å", "on_the_relaxed_bare_face": "each element's outermost atom lies at a depth of 0.0 Å for O, 0.4 Å for La and 0.7 Å for Si", "hse06_gap_eV": 6.95, "r2scan_rvv10_gap_without_spin_orbit_coupling_eV": 5.57, "spin_orbit_coupling_included": true, "bare_ionisation_energy_eV": 8.19, "bare_electron_affinity_eV": 1.24}, "film": {"formula": "Mo2C", "space_group": "Pbcn", "lattice_lengths_A": [4.721, 6.046, 5.207], "face": "(010)", "cells_in_the_ending": 1, "outer_planes_before_relaxing": "Mo₂C, Mo₂C at 1.5 Å", "on_the_relaxed_bare_face": "each element's outermost atom lies at a depth of 0.0 Å for C and 0.3 Å for Mo", "note": "The lattice lengths are the unstrained crystal's, and the bare levels the strained film's.", "bare_work_function_eV": 4.2}, "fit": "4 cells of Mo₂C(010) on 2 of La₂Si₂O₇(001), with [20-1] along [110], in 94.9 Å² and 228 atoms; the film is strained by +1.4% and −4.8% in the plane and +2.0% along its normal", "values": {"electron_barrier_eV": 2.74, "hole_barrier_eV": 4.21, "work_of_separation_J_per_m2": 1.51, "shortest_distance_across_A": 2.07, "interface_dipole_eV": 0.22}, "standard_errors": {}, "definitions": {"electron_barrier_eV": "The substrate's conduction edge less the Fermi level.", "hole_barrier_eV": "The Fermi level less the substrate's valence edge.", "work_of_separation_J_per_m2": "The energy to part the interface into two relaxed slabs, with the film still strained.", "shortest_distance_across_A": "The shortest distance between an atom of the substrate and one of the film.", "interface_dipole_eV": "How far joining raises the film's levels against the substrate's, from where a common vacuum level puts them."}, "search": ["the learned potential PET-MAD, with D3's dispersion, relaxed 64 placings of 4 pairs of endings, and has a work of separation of 1.59 J/m² for this one", "La₂Si₂O₇ ends, before relaxing and in one cell of its face, in LaO₂, SiO at 0.9 Å, LaO₂ at 2.1 Å, O₂ at 2.4 Å", "Mo₂C ends, before relaxing and in one cell of its face, in Mo₂C, Mo₂C at 1.5 Å"], "other_endings": ["in the same DFT with Mo₂C ending in another arrangement of the same planes, which ranks 0.12 J/m² behind: electron barrier 2.96 eV, hole barrier 3.99 eV, dipole +0.25 eV and work of separation 1.58 J/m², with a bare work function of 4.46 eV for Mo₂C and Mo–O nearest across (its joined cell's furthest atom, of O, moved 1.07 Å; less sure, for a rearranged bare slab)", "in the same DFT with La₂Si₂O₇ ending in LaO, O at 0.4 Å, SiO at 1.2 Å, LaO₂ at 2.4 Å, which ranks 0.34 J/m² behind: electron barrier 3.17 eV, hole barrier 3.78 eV, dipole +0.77 eV and work of separation 1.17 J/m², with a bare ionisation energy of 7.21 eV for La₂Si₂O₇ and Mo–O nearest across (its joined cell's furthest atom, of La, moved 1.13 Å; less sure, for a rearranged bare slab)"], "bonding": "shortest distance across 2.07 Å (Mo–O, the film's atom first); contacts within 1.17 times their covalent radii and 0.7 Å of both atoms' shortest: Mo–O 7.4 per nm² at 2.07–2.45 Å, C–La 2.1 per nm² at 2.54–2.60 Å, Mo–La 2.1 per nm² at 3.02–3.73 Å", "structure": {"cell_A": [[5.424, 8.746, 0.0], [-5.424, 8.746, 0.0], [0.0, 0.0, 46.08]], "symbols": "O O La Si O O La O O O Si Si O O O La O O Si La O O O O La Si O O La O O O Si Si O O O La O O Si La O O O O La Si O O La O O O Si Si O O O La O O Si La O O O O La Si O O La O O O Si Si O O O La O O Si La O O O O La Si O O La O O O Si Si O O O La O O Si La O O O O La Si O O La O O O Si Si O O O La O O Si La O O C Mo Mo Mo Mo C C Mo Mo Mo Mo C C Mo Mo Mo Mo C C Mo Mo Mo Mo C C Mo Mo Mo Mo C C Mo Mo Mo Mo C C Mo Mo Mo Mo C C Mo Mo Mo Mo C C Mo Mo Mo Mo C C Mo Mo Mo Mo C C Mo Mo Mo Mo C C Mo Mo Mo Mo C C Mo Mo Mo Mo C C Mo Mo Mo Mo C C Mo Mo Mo Mo C C Mo Mo Mo Mo C", "substrate_atoms": 132, "positions_from_the_learned_potential_A": [[0.54, 3.92, 7.72], [-1.93, 12.0, 7.09], [-3.74, 10.9, 7.63], [-1.02, 12.96, 8.04], [-1.37, 14.52, 8.07], [1.25, 6.98, 9.24], [4.32, 7.54, 9.33], [0.1, 1.23, 9.3], [-1.27, 12.36, 9.58], [-2.48, 9.98, 9.54], [-1.14, 10.81, 10.01], [1.47, 6.64, 10.78], [2.85, 7.35, 11.29], [1.41, 5.08, 11.26], [0.22, 7.45, 11.51], [-3.96, 9.67, 11.55], [-0.9, 10.66, 11.59], [-3.46, 11.62, 12.68], [1.58, 4.43, 12.75], [4.2, 7.08, 13.43], [2.81, 5.11, 13.56], [0.22, 4.67, 13.63], [-2.7, 9.04, 13.72], [0.14, 0.74, 13.79], [-1.26, 11.45, 13.92], [-4.05, 8.81, 14.6], [0.98, 7.25, 14.67], [3.78, 6.43, 15.73], [1.49, 5.32, 15.79], [-2.65, 11.84, 15.92], [-3.88, 9.43, 16.1], [0.18, 3.02, 16.18], [-3.88, 10.97, 16.6], [-1.36, 15.27, 17.31], [0.01, 5.73, 17.74], [4.07, 8.06, 17.82], [2.84, 5.65, 18.0], [-1.31, 12.17, 18.13], [-3.59, 11.06, 18.19], [-0.79, 10.25, 19.25], [4.24, 8.68, 19.31], [1.44, 6.04, 20.0], [0.05, 8.01, 20.13], [2.88, 8.45, 20.19], [-0.03, 12.82, 20.29], [-2.62, 12.38, 20.36], [-4.01, 10.42, 20.49], [-1.38, 13.04, 21.19], [3.62, 5.84, 21.35], [0.82, 6.48, 22.26], [4.15, 7.89, 22.34], [0.12, 1.28, 22.52], [-1.09, 12.42, 22.71], [-2.49, 10.2, 22.61], [-1.09, 10.84, 23.16], [1.15, 6.51, 23.82], [2.5, 7.37, 24.15], [1.35, 5.04, 24.49], [-0.08, 7.42, 24.46], [-3.75, 10.26, 24.81], [-1.01, 10.57, 24.74], [-3.21, 12.27, 26.14], [1.03, 4.73, 26.17], [-1.53, 14.2, 25.56], [1.84, 6.11, 26.67], [-0.59, 4.9, 26.11], [0.54, 12.67, 7.72], [-1.93, 3.25, 7.09], [1.68, 10.9, 7.63], [-1.02, 4.22, 8.04], [-1.37, 5.78, 8.07], [-4.18, 6.98, 9.24], [-1.11, 7.54, 9.33], [0.1, 9.98, 9.3], [-1.27, 3.62, 9.58], [2.94, 9.98, 9.54], [-1.14, 2.06, 10.01], [-3.95, 6.64, 10.78], [-2.57, 7.35, 11.29], [1.41, 13.82, 11.26], [0.22, 16.19, 11.51], [1.46, 9.67, 11.55], [-0.9, 1.91, 11.59], [1.96, 11.62, 12.68], [1.58, 13.18, 12.75], [-1.22, 7.08, 13.43], [-2.62, 5.11, 13.56], [0.22, 13.41, 13.63], [2.73, 9.04, 13.72], [0.14, 9.48, 13.79], [-1.26, 2.7, 13.92], [1.37, 8.81, 14.6], [-4.44, 7.25, 14.67], [-1.64, 6.43, 15.73], [1.49, 14.06, 15.79], [2.77, 11.84, 15.92], [1.54, 9.43, 16.1], [0.18, 11.76, 16.18], [1.55, 10.97, 16.6], [-1.36, 6.52, 17.31], [0.01, 14.47, 17.74], [-1.35, 8.06, 17.82], [-2.58, 5.65, 18.0], [-1.31, 3.43, 18.13], [1.83, 11.06, 18.19], [-0.79, 1.5, 19.25], [-1.18, 8.68, 19.31], [1.44, 14.79, 20.0], [0.05, 16.76, 20.13], [-2.54, 8.45, 20.19], [-0.03, 4.08, 20.29], [2.8, 12.38, 20.36], [1.41, 10.42, 20.49], [-1.38, 4.28, 21.2], [-1.81, 5.83, 21.28], [1.05, 15.42, 22.28], [-1.32, 7.82, 22.27], [0.15, 9.97, 22.52], [-1.22, 3.61, 22.67], [3.01, 9.96, 23.02], [-1.08, 2.12, 23.33], [1.2, 15.51, 23.86], [-3.09, 7.89, 24.23], [1.72, 14.16, 24.6], [-0.23, 15.89, 24.49], [1.38, 9.58, 24.87], [-0.5, 2.11, 24.83], [2.18, 11.63, 24.93], [1.69, 12.9, 25.68], [-1.86, 6.86, 25.99], [-2.91, 4.86, 26.92], [0.23, 12.74, 26.41], [-2.82, 5.04, 38.99], [-0.36, 16.22, 38.63], [-2.56, 6.97, 38.63], [-1.28, 4.88, 37.4], [1.07, 13.94, 37.4], [-4.17, 7.22, 37.4], [-0.78, 6.14, 35.79], [-2.72, 7.01, 35.82], [-0.21, 16.2, 35.82], [1.14, 14.02, 34.29], [-1.35, 4.81, 34.29], [-2.14, 8.32, 34.32], [-2.84, 5.04, 32.76], [-0.22, 16.12, 32.71], [-2.7, 7.08, 32.71], [-1.37, 4.89, 31.27], [1.13, 13.94, 31.24], [-4.18, 7.23, 31.19], [-0.82, 6.07, 29.59], [-2.75, 6.99, 29.64], [-0.2, 16.19, 29.64], [0.95, 14.12, 28.24], [-1.23, 4.64, 28.21], [-2.06, 8.41, 28.0], [-0.11, 0.67, 38.99], [2.35, 11.85, 38.63], [0.15, 2.6, 38.63], [-3.99, 9.26, 37.4], [3.79, 9.57, 37.4], [-1.46, 2.85, 37.4], [-3.5, 10.51, 35.79], [-0.0, 2.64, 35.82], [2.5, 11.83, 35.82], [3.85, 9.64, 34.29], [-4.06, 9.19, 34.29], [0.57, 3.95, 34.32], [-0.1, 0.66, 32.76], [2.48, 11.75, 32.72], [0.02, 2.7, 32.72], [-4.06, 9.27, 31.25], [3.86, 9.55, 31.25], [-1.46, 2.85, 31.24], [-3.49, 10.5, 29.6], [-0.03, 2.63, 29.68], [2.54, 11.79, 29.69], [3.81, 9.83, 28.32], [-3.95, 9.01, 28.33], [0.63, 4.0, 28.15], [1.25, 7.22, 38.99], [-1.72, 9.66, 38.63], [1.51, 9.16, 38.63], [2.79, 7.07, 37.4], [-0.28, 7.38, 37.4], [-0.1, 9.41, 37.4], [3.28, 8.32, 35.79], [1.35, 9.19, 35.82], [-1.56, 9.64, 35.82], [-0.22, 7.46, 34.29], [2.72, 7.0, 34.29], [1.93, 10.51, 34.32], [1.25, 7.23, 32.76], [-1.57, 9.56, 32.71], [1.37, 9.26, 32.72], [2.72, 7.09, 31.25], [-0.22, 7.37, 31.25], [-0.1, 9.41, 31.22], [3.3, 8.34, 29.59], [1.36, 9.24, 29.66], [-1.51, 9.67, 29.65], [-0.2, 7.63, 28.45], [2.7, 6.79, 28.38], [1.94, 10.5, 27.91], [-1.46, 11.6, 38.99], [0.99, 5.29, 38.63], [-1.2, 13.53, 38.63], [0.07, 11.44, 37.4], [-2.99, 11.75, 37.4], [2.61, 5.04, 37.4], [0.57, 12.69, 35.79], [-1.36, 13.57, 35.82], [1.15, 5.27, 35.82], [-2.93, 11.83, 34.29], [0.01, 11.37, 34.29], [-0.78, 14.88, 34.32], [-1.45, 11.59, 32.77], [1.12, 5.2, 32.73], [-1.33, 13.62, 32.73], [0.02, 11.45, 31.25], [-2.93, 11.73, 31.29], [2.63, 5.03, 31.28], [0.57, 12.69, 29.6], [-1.43, 13.53, 29.67], [1.14, 5.24, 29.82], [-3.0, 11.95, 28.28], [0.12, 11.3, 28.23], [-0.84, 14.92, 28.0]], "relaxed_positions_A": [[0.54, 3.92, 7.72], [-1.93, 12.0, 7.09], [-3.74, 10.9, 7.63], [-1.02, 12.96, 8.04], [-1.37, 14.52, 8.07], [1.25, 6.98, 9.24], [4.32, 7.54, 9.33], [0.1, 1.23, 9.3], [-1.27, 12.36, 9.58], [-2.48, 9.98, 9.54], [-1.14, 10.81, 10.01], [1.47, 6.64, 10.78], [2.85, 7.35, 11.29], [1.41, 5.08, 11.26], [0.22, 7.45, 11.51], [-3.96, 9.67, 11.55], [-0.9, 10.66, 11.59], [-3.46, 11.62, 12.68], [1.58, 4.43, 12.75], [4.2, 7.08, 13.43], [2.81, 5.11, 13.56], [0.22, 4.67, 13.63], [-2.7, 9.04, 13.72], [0.14, 0.74, 13.79], [-1.26, 11.45, 13.92], [-4.05, 8.81, 14.6], [0.98, 7.25, 14.67], [3.78, 6.43, 15.73], [1.49, 5.32, 15.79], [-2.65, 11.84, 15.92], [-3.88, 9.43, 16.1], [0.18, 3.02, 16.18], [-3.88, 10.97, 16.6], [-1.36, 15.27, 17.31], [0.01, 5.73, 17.74], [4.07, 8.06, 17.82], [2.84, 5.65, 18.0], [-1.31, 12.17, 18.13], [-3.59, 11.06, 18.19], [-0.79, 10.25, 19.25], [4.24, 8.68, 19.31], [1.44, 6.04, 20.0], [0.05, 8.01, 20.13], [2.88, 8.45, 20.19], [-0.03, 12.82, 20.29], [-2.62, 12.38, 20.36], [-4.01, 10.42, 20.49], [-1.38, 13.05, 21.2], [3.62, 5.85, 21.33], [0.84, 6.54, 22.23], [4.16, 7.9, 22.34], [0.07, 1.29, 22.46], [-1.11, 12.43, 22.72], [-2.52, 10.19, 22.64], [-1.12, 10.85, 23.17], [1.19, 6.54, 23.79], [2.54, 7.37, 24.15], [1.36, 5.03, 24.4], [-0.05, 7.4, 24.46], [-3.79, 10.2, 24.86], [-1.01, 10.58, 24.75], [-3.24, 12.27, 26.18], [1.09, 4.77, 26.04], [-1.41, 14.3, 25.62], [1.89, 6.1, 26.63], [-0.5, 4.85, 26.23], [0.54, 12.67, 7.72], [-1.93, 3.25, 7.09], [1.68, 10.9, 7.63], [-1.02, 4.22, 8.04], [-1.37, 5.78, 8.07], [-4.18, 6.98, 9.24], [-1.11, 7.54, 9.33], [0.1, 9.98, 9.3], [-1.27, 3.62, 9.58], [2.94, 9.98, 9.54], [-1.14, 2.06, 10.01], [-3.95, 6.64, 10.78], [-2.57, 7.35, 11.29], [1.41, 13.82, 11.26], [0.22, 16.19, 11.51], [1.46, 9.67, 11.55], [-0.9, 1.91, 11.59], [1.96, 11.62, 12.68], [1.58, 13.18, 12.75], [-1.22, 7.08, 13.43], [-2.62, 5.11, 13.56], [0.22, 13.41, 13.63], [2.73, 9.04, 13.72], [0.14, 9.48, 13.79], [-1.26, 2.7, 13.92], [1.37, 8.81, 14.6], [-4.44, 7.25, 14.67], [-1.64, 6.43, 15.73], [1.49, 14.06, 15.79], [2.77, 11.84, 15.92], [1.54, 9.43, 16.1], [0.18, 11.76, 16.18], [1.55, 10.97, 16.6], [-1.36, 6.52, 17.31], [0.01, 14.47, 17.74], [-1.35, 8.06, 17.82], [-2.58, 5.65, 18.0], [-1.31, 3.43, 18.13], [1.83, 11.06, 18.19], [-0.79, 1.5, 19.25], [-1.18, 8.68, 19.31], [1.44, 14.79, 20.0], [0.05, 16.76, 20.13], [-2.54, 8.45, 20.19], [-0.03, 4.08, 20.29], [2.8, 12.38, 20.36], [1.41, 10.42, 20.49], [-1.38, 4.29, 21.2], [-1.81, 5.85, 21.26], [1.04, 15.4, 22.28], [-1.32, 7.84, 22.28], [0.11, 9.99, 22.5], [-1.22, 3.65, 22.68], [2.99, 9.99, 23.0], [-1.09, 2.14, 23.3], [1.2, 15.51, 23.86], [-3.04, 7.82, 24.22], [1.56, 14.12, 24.64], [-0.21, 16.0, 24.48], [1.38, 9.59, 24.85], [-0.47, 2.12, 24.79], [2.24, 11.62, 24.99], [1.68, 12.88, 25.72], [-1.81, 6.86, 26.02], [-2.88, 4.87, 26.91], [0.24, 12.69, 26.48], [-2.83, 5.02, 39.04], [-0.37, 16.2, 38.68], [-2.57, 6.96, 38.69], [-1.29, 4.87, 37.46], [1.07, 13.92, 37.46], [-4.18, 7.21, 37.46], [-0.79, 6.12, 35.85], [-2.72, 6.99, 35.87], [-0.21, 16.18, 35.87], [1.13, 14.0, 34.34], [-1.36, 4.8, 34.34], [-2.15, 8.3, 34.37], [-2.84, 5.03, 32.81], [-0.22, 16.1, 32.77], [-2.71, 7.06, 32.78], [-1.37, 4.87, 31.33], [1.13, 13.9, 31.29], [-4.18, 7.21, 31.25], [-0.83, 6.07, 29.67], [-2.75, 6.96, 29.72], [-0.21, 16.17, 29.7], [0.98, 14.13, 28.31], [-1.27, 4.64, 28.29], [-2.12, 8.36, 28.05], [-0.11, 0.65, 39.04], [2.34, 11.83, 38.68], [0.15, 2.58, 38.69], [-4.0, 9.24, 37.46], [3.78, 9.55, 37.46], [-1.47, 2.83, 37.46], [-3.5, 10.49, 35.85], [-0.01, 2.62, 35.87], [2.5, 11.81, 35.87], [3.84, 9.63, 34.34], [-4.07, 9.17, 34.34], [0.56, 3.93, 34.37], [-0.11, 0.64, 32.8], [2.48, 11.74, 32.79], [-0.0, 2.68, 32.79], [-4.05, 9.27, 31.31], [3.81, 9.53, 31.32], [-1.46, 2.84, 31.29], [-3.47, 10.48, 29.65], [-0.02, 2.56, 29.74], [2.51, 11.8, 29.78], [3.83, 9.77, 28.35], [-3.98, 8.99, 28.38], [0.57, 3.96, 28.34], [1.24, 7.21, 39.04], [-1.73, 9.65, 38.68], [1.5, 9.14, 38.69], [2.78, 7.05, 37.46], [-0.29, 7.36, 37.46], [-0.11, 9.39, 37.46], [3.28, 8.3, 35.85], [1.34, 9.18, 35.87], [-1.57, 9.62, 35.87], [-0.22, 7.44, 34.34], [2.71, 6.98, 34.34], [1.92, 10.49, 34.37], [1.25, 7.22, 32.81], [-1.58, 9.54, 32.77], [1.35, 9.25, 32.77], [2.74, 7.1, 31.32], [-0.25, 7.34, 31.34], [-0.1, 9.4, 31.24], [3.3, 8.33, 29.65], [1.36, 9.19, 29.67], [-1.49, 9.68, 29.64], [-0.23, 7.61, 28.48], [2.69, 6.81, 28.39], [2.0, 10.5, 28.0], [-1.47, 11.58, 39.04], [0.98, 5.27, 38.68], [-1.21, 13.51, 38.69], [0.07, 11.43, 37.46], [-3.0, 11.73, 37.46], [2.6, 5.02, 37.46], [0.56, 12.68, 35.85], [-1.37, 13.55, 35.87], [1.14, 5.25, 35.87], [-2.94, 11.81, 34.34], [-0.0, 11.36, 34.34], [-0.79, 14.86, 34.37], [-1.46, 11.57, 32.81], [1.13, 5.18, 32.8], [-1.36, 13.61, 32.79], [-0.0, 11.45, 31.3], [-2.94, 11.7, 31.33], [2.63, 5.02, 31.3], [0.55, 12.68, 29.65], [-1.44, 13.5, 29.7], [1.13, 5.27, 29.86], [-3.05, 11.93, 28.32], [0.14, 11.25, 28.29], [-0.84, 14.9, 28.08]], "largest_force_eV_per_A": 0.068}, "notes_on_the_results": {"warnings": ["The joined cell has rearranged, moving an atom of La in La₂Si₂O₇ by 1.8 Å, and another search could end elsewhere.", "Alone, the slab of La₂Si₂O₇ has rearranged, moving an atom of La by 2.5 Å. Its bare levels are that slab's, and the work is measured against it.", "The comparison with measurements ranked the pairs of endings by their works of separation less the learned potential's costs of cutting their faces, and wasn't repeated with this ranking."]}, "run_times": ["structure search with the learned potential PET-MAD and D3 (228 atoms): 879 s on 16 vCPUs (Intel Xeon).", "r²SCAN+rVV10 potentials and edges of a bulk crystal in our DFT code (44 atoms): 11 s on 16 vCPUs (AMD EPYC).", "HSE06 band edges of a bulk crystal in our DFT code (44 atoms): 19 s on 60 vCPUs (AMD EPYC).", "r²SCAN+rVV10 relaxation of a slab in our DFT code, 7 runs (96 to 228 atoms): 84 to 826 s each on 16 vCPUs (AMD EPYC, Intel Xeon).", "r²SCAN+rVV10 single point of a slab in our DFT code, 3 runs (228 atoms): 259 to 404 s each on 60 vCPUs (AMD EPYC).", "r²SCAN+rVV10 single point of a slab in our DFT code, 4 runs (96 to 132 atoms): 70 to 200 s each on 16 vCPUs (AMD EPYC).", "r²SCAN+rVV10 single points of two or three slabs that differ in their far faces, for the ranking, in our DFT code, 2 runs (24 to 66 atoms): 99 to 155 s each on 16 vCPUs (Intel Xeon).", "HSE06 band edges of La₂Si₂O₇, at listed points and over the zone, in our DFT code (44 atoms): 33 s on 16 vCPUs (Intel Xeon)."]}